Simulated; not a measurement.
{"formula": "Hg2ReF6", "space_group": "Cmmm", "property": "orbital make-up of the electronic states", "method": {"name": "r²SCAN+rVV10, with Löwdin's projections of the states", "program": "our DFT code", "known_error": "In our tests on 61 crystals, our DFT code and VASP agreed within 0.05 eV on a centre and 1 point on a share nine times in ten, but another choice of orbitals often changes a share by 10 to 60% of itself, and typically moves a centre by 0.1 eV, or by 0.3 for an early metal's d and 0.7 for a metal's p."}, "notes": ["Our DFT code projects the states on free atoms' orbitals, made orthogonal by Löwdin's method, and our own script averages over energy, so counts and shares are approximate.", "A shell's centre is the mean energy of the middle 80% of its filled states, over all its element's atoms, and its marks are the means around their 10% and 90% points. Its count includes its share of the bonds, so a formally empty shell has one too.", "What a shell has below the lowest energy that is counted, as in the 2s bands of N, O and F, is left out, so its count can be short.", "Energies are from the Fermi level, and states are counted down to −12 eV, or −17 for Hg 5d. A shell may have gaps between its marks, so its centre is a mean and needn't be a level. Weight in a distant band can pull a mark far out, and the centre too.", "Densities of states are of both spins, and are converged to about 5%, except beside narrow peaks and in dips. Those at the Fermi level are averaged over about 0.1 eV, so beside a steep edge they take in its tail.", "The rest of the states lies in shells that aren't named, such as most elements' outer s, or in no orbital, as between the atoms. Most metals' empty p shells aren't projected on, so their neighbours' counts and shares take in part of that weight.", "These states are calculated without spin–orbit coupling, which would split Hg 5d and Re 5d.", "The remaining notes are on the crystal's structure and ground state.", "Without a U, r²SCAN+rVV10 can turn an insulating oxide or halide with moments into a metal.", "The magnetic orders were compared without spin–orbit coupling, which is strong on Re, and can change which is lowest.", "r²SCAN+rVV10 can give a metal moments that are too large, or that the real one lacks, and can choose the wrong order."], "caution": "The crystal's structure or ground state is in some doubt; see the notes after the results.", "values": {"filled_shells": {"Hg 5d": {"electrons_per_atom": 10.0, "centre_eV": -5.88, "lower_mark_eV": -7.1, "upper_mark_eV": -4.9}, "Re 5d": {"electrons_per_atom": 4.0, "centre_eV": -5.17, "lower_mark_eV": -7.9, "upper_mark_eV": -0.1}, "F 2p": {"electrons_per_atom": 5.5, "centre_eV": -5.39, "lower_mark_eV": -7.5, "upper_mark_eV": -4.0}}, "states_at_the_fermi_level_per_eV_per_atom": 0.15, "mean_states_per_eV_per_atom_in_ranges_from_the_fermi_level": {"−1.5 to 0 eV": 0.2, "−0.3 to 0 eV": 0.74, "0 to 0.3 eV": 0.14, "0 to 1.5 eV": 0.19}, "shares_at_the_fermi_level_percent": {"Re 5d": 53, "F 2p": 32, "the rest": 14}, "states_at_the_fermi_level_per_eV_per_atom_of_its_element": {"Hg 5d": 0.003, "Re 5d": 0.7, "F 2p": 0.07}}, "structure": {"cell": {"a": 5.326, "b": 9.367, "c": 5.797}, "sites": [["Hg", "4i", 0, 0.2211, 0], ["Re", "2c", 0.5, 0, 0.5], ["F", "4j", 0, 0.2987, 0.5], ["F", "8o", 0.2489, 0, 0.2681]], "relaxed_in": "r²SCAN+rVV10", "starting_structure": "a guess, made by putting other elements into another crystal's structure, and relaxing or resizing it with learned potentials"}, "ground_state": {"method": "r²SCAN+rVV10", "program": "our DFT code", "energy_above_hull_meV_per_atom": 8, "magnetic_order": "antiferromagnetic", "kind_of_order_is_decided_in_this_method": false}, "notes_on_the_results": {"notes": ["Within 1.5 eV of the Fermi level the density of states, per eV and atom and averaged over about 0.1 eV, is highest (1.04) at −0.15 eV. It stays above half of that from −0.28 to −0.08 eV. Within 1.5 eV of the Fermi level it is lowest (0.062) at −0.85 eV.", "The remaining notes are on the crystal's structure and ground state.", "The crystal lies 8 meV per atom above another structure of this formula, one from our own calculations in space group C2/m.", "The magnetic order is undecided, since the lowest states are too close to rank with confidence.", "In its magnetic order, a distortion strains the crystal by up to 0.9% and shifts atoms by up to 0.01 Å, which is averaged out in the structure that is given."]}, "run_times": {"this_property": ["Our DFT code, r²SCAN+rVV10 single point with density of states (18 atoms, 200 k-points, 1,134-point k-mesh for the density of states, spin-polarised): 1.9 min on 16 vCPUs (Intel Xeon)."]}}